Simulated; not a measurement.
{"title": "He dissolved in NbSi₂, between its sites and at its vacancies", "series": ["He in silicides, at vacancies", "He in silicides, between the sites", "Light impurities in NbSi₂, at Nb vacancies", "Light impurities in NbSi₂, at Si vacancies", "Light impurities in NbSi₂, between the sites"], "method": "Plane-wave PAW DFT in VASP 6.6.1, in a neutral periodic cell of the ideal crystal, of fixed size, with no spin–orbit coupling. The supercells have no spin, though PBEsol tested the guest's main structures for a moment. The learned potentials PET-MAD-S 1.6 and PET-OMAD-S 1.0 proposed structures and shaped the optimiser's steps, and give none of the values. r²SCAN relaxed them with quicker settings: a coarse 2×2×2 k-mesh, a smearing of 0.2 eV, a cutoff of 400 eV, and softer PAW datasets, some with fewer semicore shells. Those also gave the guest's force constants, by central differences with the host held still. Its final energies are single points at 500 eV, with the recommended or harder datasets, on a 5×4×4 mesh in the coarse mesh's density (Harris's energy), extrapolated from a smearing of 0.1 eV to none. For those each structure was given any symmetry that it had within 0.1 Å, and stretched to those datasets' lattice, which was relaxed at 800 eV. r²SCAN+rVV10, PBEsol and RPBE gave single points at those structures on the coarse mesh, stretched to each one's own lattice (for r²SCAN+rVV10 only to first order, by the pressure), and take r²SCAN's correction for the mesh and its force constants. Each relaxed its own gases and elements.", "search": "Each potential relaxed the guest from starts all over the crystal and within 2.8 Å of each vacancy, and shook the lowest forms. Forms with a neighbour of another element in the vacancy, and the guest at that neighbour's site, were also sought. r²SCAN screened the unlike low ones by single points, and relaxed the likeliest. A lower form can be missed, and the guest meets no other defect or guest. Twenty random cases were searched again, harder and from another seed but with the same potentials. They gave no lower interstitial, and one trap that was 0.04 eV lower. ", "definitions": "A solution energy is that of putting one guest atom in the crystal, in the lowest form found, and is positive where that costs energy. It's static unless it has the zero-point energies, of the guest and the gas alone. At a vacancy the guest may take the empty site or lie beside it, and the removed atom joins its own pure element (body-centred cubic Nb; diamond-cubic Si), so those energies are lower in a crystal that is poor in that element, and the sites are not for one equilibrium. A binding energy is that gained when an interstitial guest meets a vacancy that is already there. A solubility is the guests per host atom in equilibrium with 1 bar of each named gas, for an ideal gas and guests that don't meet. Above about −2 it only says how far the guest's activity must fall for the solution to be dilute, and any compound that the guest forms with the host would cap it. Values at a temperature count the guest's own harmonic vibrations and its equivalent places, but not the host's vibrations, expansion, melting or changes of phase, which can be worth a decade or two. A relaxation volume is the defect's swelling of the crystal at a fixed shape: the rise in the cell's pressure times its volume, over the bulk modulus for an even scaling of the perfect crystal. A free crystal's can differ much where the crystal is anisotropic or its atoms shift under pressure, and a small one even in sign. The strain energy is roughly what the even swelling would release, and hasn't been taken off.", "known_errors": "We found no sound measurement for this sort of guest and host, so these values are unchecked. In tests, a still finer mesh moved solution and binding energies by up to 0.07 eV (6%) in eight cases, harder datasets at 600 eV by up to 0.04 eV (1%) in six, and a self-consistent density moved five solution energies by up to 0.03 eV (1%). Seventeen metals' vacancies were within 3% of a second program's. The fine mesh's own correction can be 0.6 eV (20 to 60%), so the other methods, which borrow it, aren't wholly independent. The cell's size wasn't tested. Relaxation volumes come from the coarse mesh, and were up to 12% off for five interstitials, and probably about 20% for copper's vacancy, though one doubtful test gave 50%.", "host": {"name": "NbSi₂", "structure": "CrSi₂ type", "space_group": "P6_222 (180)", "r²SCAN lattice constants, Å": [4.794, 4.794, 6.579], "r²SCAN bulk modulus, under a uniform stretch with no relaxation, GPa": 185, "supercell": "162 sites, about 13 Å or more from their images", "formation energy, eV per atom": {"r²SCAN": -0.53, "r²SCAN+rVV10": -0.56, "PBEsol": -0.66, "RPBE": -0.53}, "r²SCAN mean Bader charges, e": {"Nb": 0.88, "Si": -0.44}}, "forms": {"as an interstitial": {"solution energy, eV": {"from He gas": {"static": {"r²SCAN": 4.71, "r²SCAN+rVV10": 4.72, "PBEsol": 4.47, "RPBE": 4.68}, "with zero-point energies": {"r²SCAN": 4.81, "r²SCAN+rVV10": 4.83, "PBEsol": 4.6, "RPBE": 4.81}}}, "agreement": "r²SCAN, r²SCAN+rVV10, PBEsol and RPBE put the static solution energy from He gas from 4.47 to 4.72 eV, a spread of 5% of r²SCAN's value.", "log₁₀ of the solubility in this form": {"under He": {"100 °C": {"r²SCAN": -70.4, "r²SCAN+rVV10": -70.6, "PBEsol": -68.1, "RPBE": -70.8}, "400 °C": {"r²SCAN": -41.7, "r²SCAN+rVV10": -41.8, "PBEsol": -40.5, "RPBE": -42.0}, "800 °C": {"r²SCAN": -28.3, "r²SCAN+rVV10": -28.4, "PBEsol": -27.6, "RPBE": -28.6}}}, "r²SCAN's lowest form": {"form": "The guest lies 1.09 Å from the nearest site, which is one of Si. Site with no atom of its own within 0.7 Å: Si (1.1 Å from the guest). An atom of Si (2.0 Å from the guest) lies off the sites, or shares one.", "guest's nearest atoms' distances, Å": {"Nb": [1.88], "Si": [1.97, 2.22, 2.23]}, "guest's Bader charge, e": -0.14, "guest's Bader volume, Å³": 4.1, "quanta of the guest's vibrations, meV": [52, 67, 96], "relaxation volume, Å³": 9.3, "strain energy of the fixed cell, eV": 0.02, "atoms around the guest (x y z from it, Å)": "Nb 1.38 -1.25 -0.25; Si -1.81 0.50 -0.61; Si 0.15 -0.52 2.16; Si 1.42 1.71 -0.23; Si 1.25 0.20 -2.42; Si 0.08 2.12 1.91; Si -1.17 -2.62 -0.25; Nb -1.13 -1.22 -2.47; Si -0.96 1.57 -2.54; Nb -2.32 0.86 1.95; Nb -1.10 2.96 -0.25; Nb 2.50 0.82 1.95"}, "other low forms": [{"static energy over that form, eV": {"r²SCAN": 0.05, "r²SCAN+rVV10": 0.03, "PBEsol": -0.11, "RPBE": -0.09}, "in r²SCAN": {"form": "The guest lies 1.8 Å from the nearest site, which is one of Si.", "guest's nearest atoms' distances, Å": {"Si": [2.0, 2.0, 2.0, 2.0]}, "guest's Bader charge, e": -0.22, "guest's Bader volume, Å³": 3.8, "quanta of the guest's vibrations, meV": [68, 75, 106], "relaxation volume, Å³": 7.6, "strain energy of the fixed cell, eV": 0.01, "atoms around the guest (x y z from it, Å)": "Si 0.08 -1.60 1.20; Si 1.35 -0.87 -1.20; Si -1.35 0.87 -1.20; Si -0.08 1.60 1.20; Nb -1.20 -2.10 -1.10; Nb -2.42 0.01 1.10; Nb 2.42 -0.01 1.10; Nb 1.20 2.10 -1.10; Nb 0.00 0.00 -3.27; Nb 0.00 0.00 3.27"}}, {"static energy over that form, eV": {"r²SCAN": 0.09, "r²SCAN+rVV10": 0.08, "PBEsol": 0.06, "RPBE": 0.09}, "in r²SCAN": {"form": "The guest lies 1.34 Å from the nearest site, which is one of Si.", "guest's nearest atoms' distances, Å": {"Nb": [1.85, 2.17], "Si": [1.99]}, "guest's Bader charge, e": -0.15, "guest's Bader volume, Å³": 4.0, "quanta of the guest's vibrations, meV": [49, 58, 102], "relaxation volume, Å³": 8.5, "strain energy of the fixed cell, eV": 0.02, "atoms around the guest (x y z from it, Å)": "Nb -0.01 1.76 0.56; Si -0.02 -1.80 0.85; Nb -1.29 -0.49 -1.68; Si 1.32 1.08 -1.70; Si 2.40 0.35 0.59; Si -2.49 0.33 0.56; Si 1.10 -1.89 -1.64; Nb 1.17 -0.46 2.77; Si -1.31 2.28 -1.65; Si -1.28 0.96 2.74"}}]}, "at the Nb vacancy": {"lone vacancy's formation energy, eV": {"r²SCAN": 3.98, "r²SCAN+rVV10": 4.06, "PBEsol": 3.86, "RPBE": 3.6}, "solution energy, with the making of the vacancy, eV": {"from He gas": {"static": {"r²SCAN": 5.13, "r²SCAN+rVV10": 5.17, "PBEsol": 4.86, "RPBE": 4.86}, "with zero-point energies": {"r²SCAN": 5.23, "r²SCAN+rVV10": 5.27, "PBEsol": 4.96, "RPBE": 4.95}}}, "binding energy, eV": {"static": {"r²SCAN": 3.55, "r²SCAN+rVV10": 3.61, "PBEsol": 3.47, "RPBE": 3.42}, "with zero-point energies": {"r²SCAN": 3.56, "r²SCAN+rVV10": 3.62, "PBEsol": 3.49, "RPBE": 3.45}}, "agreement": "r²SCAN, r²SCAN+rVV10, PBEsol and RPBE put the static binding energy from 3.42 to 3.61 eV, a spread of 5% of r²SCAN's value.", "log₁₀ of the vacancies per host atom that would trap half of the guests": {"100 °C": {"r²SCAN": -48.0, "r²SCAN+rVV10": -48.7, "PBEsol": -47.6, "RPBE": -47.0}, "400 °C": {"r²SCAN": -26.5, "r²SCAN+rVV10": -26.9, "PBEsol": -26.4, "RPBE": -26.0}, "800 °C": {"r²SCAN": -16.5, "r²SCAN+rVV10": -16.7, "PBEsol": -16.4, "RPBE": -16.2}}, "in r²SCAN": {"form": "The guest is on a site of Nb, 0.0 Å from its centre.", "guest's nearest atoms' distances, Å": {"Si": [2.53, 2.53, 2.53, 2.53, 2.69, 2.69, 2.69, 2.69, 2.84, 2.84], "Nb": [3.28, 3.28, 3.28, 3.28]}, "guest's Bader charge, e": -0.1, "guest's Bader volume, Å³": 5.2, "quanta of the guest's vibrations, meV": [56, 70, 71], "relaxation volume, Å³": -1.5, "strain energy of the fixed cell, eV": 0.0, "atoms around the guest (x y z from it, Å)": "Si -1.13 0.65 -2.16; Si 1.13 0.65 2.16; Si -1.13 -0.65 2.16; Si 1.13 -0.65 -2.16; Si -2.36 1.28 0.01; Si 2.36 1.28 -0.01; Si 2.36 -1.28 0.01; Si -2.36 -1.28 -0.01; Si 0.00 2.84 0.00; Si 0.00 -2.84 0.00; Nb -1.20 2.09 2.22; Nb 1.20 2.09 -2.22; Nb -1.20 -2.09 -2.22; Nb 1.20 -2.09 2.22"}}, "at the Si vacancy": {"lone vacancy's formation energy, eV": {"r²SCAN": 2.42, "r²SCAN+rVV10": 2.56, "PBEsol": 2.78, "RPBE": 2.31}, "solution energy, with the making of the vacancy, eV": {"from He gas": {"static": {"r²SCAN": 4.11, "r²SCAN+rVV10": 4.22, "PBEsol": 4.39, "RPBE": 4.1}, "with zero-point energies": {"r²SCAN": 4.19, "r²SCAN+rVV10": 4.29, "PBEsol": 4.46, "RPBE": 4.17}}}, "binding energy, eV": {"static": {"r²SCAN": 3.02, "r²SCAN+rVV10": 3.06, "PBEsol": 2.86, "RPBE": 2.89}, "with zero-point energies": {"r²SCAN": 3.05, "r²SCAN+rVV10": 3.09, "PBEsol": 2.92, "RPBE": 2.94}}, "agreement": "r²SCAN, r²SCAN+rVV10, PBEsol and RPBE put the static binding energy from 2.86 to 3.06 eV, a spread of 7% of r²SCAN's value.", "log₁₀ of the vacancies per host atom that would trap half of the guests": {"100 °C": {"r²SCAN": -41.2, "r²SCAN+rVV10": -41.7, "PBEsol": -40.0, "RPBE": -40.3}, "400 °C": {"r²SCAN": -22.9, "r²SCAN+rVV10": -23.2, "PBEsol": -22.3, "RPBE": -22.4}, "800 °C": {"r²SCAN": -14.4, "r²SCAN+rVV10": -14.5, "PBEsol": -14.0, "RPBE": -14.1}}, "in r²SCAN": {"form": "The guest is on a site of Si, 0.01 Å from its centre.", "guest's nearest atoms' distances, Å": {"Si": [2.58, 2.58, 2.68, 2.76, 2.76, 3.07, 3.07, 3.28, 3.28], "Nb": [2.69, 2.69, 2.8, 2.8, 2.96]}, "guest's Bader charge, e": -0.11, "guest's Bader volume, Å³": 5.4, "quanta of the guest's vibrations, meV": [39, 47, 58], "relaxation volume, Å³": 2.6, "strain energy of the fixed cell, eV": 0.0, "atoms around the guest (x y z from it, Å)": "Si -1.13 0.69 2.22; Si 0.03 -1.32 -2.22; Si -2.32 -1.34 0.00; Nb 1.29 -0.67 2.26; Nb 0.07 1.45 -2.26; Si 0.13 2.76 0.00; Si 2.45 -1.27 0.00; Nb -2.38 1.46 0.02; Nb 0.07 -2.80 -0.02; Nb 2.56 1.48 0.00; Si -2.21 0.01 -2.14; Si -1.10 -1.92 2.14; Si 2.46 0.02 -2.17; Si 1.25 2.12 2.17"}}}, "run_times": ["a perfect crystal, relaxed in r²SCAN in VASP, 4 runs (1 to 9 atoms): 56 to 686 s each on 32 vCPUs (AMD EPYC, Intel Xeon).", "a perfect crystal, relaxed in PBEsol in VASP, 3 runs (1 to 9 atoms): 35 to 513 s each on 32 vCPUs (AMD EPYC).", "a perfect crystal, relaxed in RPBE in VASP, 3 runs (1 to 9 atoms): 33 to 371 s each on 32 vCPUs (AMD EPYC, Intel Xeon).", "a perfect crystal, relaxed in r²SCAN+rVV10 in VASP, 3 runs (1 to 9 atoms): 77 to 641 s each on 32 vCPUs (AMD EPYC).", "a reference gas, relaxed in r²SCAN in VASP, with its vibrations (1 atoms): 48 s on 16 vCPUs (AMD EPYC).", "a reference gas, relaxed in PBEsol in VASP, with its vibrations (1 atoms): 33 s on 16 vCPUs (AMD EPYC).", "a reference gas, relaxed in RPBE in VASP, with its vibrations (1 atoms): 43 s on 16 vCPUs (AMD EPYC).", "a reference gas, relaxed in r²SCAN+rVV10 in VASP, with its vibrations (1 atoms): 65 s on 16 vCPUs (AMD EPYC).", "single points in r²SCAN and r²SCAN+rVV10 in VASP, with Bader charges by critic2, and r²SCAN's levels on the fine mesh, 13 runs (161 to 163 atoms): 4,396 to 12,958 s each on 32 vCPUs (AMD EPYC, Intel Xeon).", "a PBEsol single point in VASP, on the coarse mesh, 13 runs (161 to 163 atoms): 933 to 1,747 s each on 16 vCPUs (AMD EPYC, Intel Xeon).", "a RPBE single point in VASP, on the coarse mesh, 13 runs (161 to 163 atoms): 1,096 to 2,998 s each on 16 vCPUs (AMD EPYC, Intel Xeon).", "a search for forms and paths with the learned potential PET-MAD-S 1.6, which only proposes structures (163 atoms): 2,056 s on 8 vCPUs (AMD EPYC).", "a search for forms and paths with the learned potential PET-OMAD-S 1.0, which only proposes structures (163 atoms): 985 s on 8 vCPUs (AMD EPYC).", "the choice of the next runs, with any further paths from the learned potential PET-MAD-S 1.6, 10 runs: 1 to 477 s each on 4 vCPUs (AMD EPYC, Intel Xeon).", "a r²SCAN single point in VASP, to screen a proposed structure, 53 runs (161 to 163 atoms): 867 to 4,489 s each on 16 vCPUs (AMD EPYC, Intel Xeon).", "a r²SCAN relaxation in VASP, with the guest's force constants, 10 runs (162 to 163 atoms): 3,452 to 8,943 s each on 32 vCPUs (AMD EPYC, Intel Xeon).", "a r²SCAN search for a saddle in VASP, with the guest's force constants and a descent to its ends, 7 runs (163 atoms): 3,475 to 14,697 s each on 32 vCPUs (AMD EPYC, Intel Xeon).", "a r²SCAN search for a saddle in VASP, from an elastic band, with the guest's force constants and a descent to its ends, 2 runs (163 atoms): 22,093 to 45,984 s each on 32 vCPUs (AMD EPYC).", "PBEsol single points in VASP, with and without spin, 4 runs (162 to 163 atoms): 3,024 to 4,697 s each on 16 vCPUs (AMD EPYC, Intel Xeon).", "a search for single sites' forms with the learned potential PET-MAD-S 1.6, which only proposes structures, 2 runs (161 atoms): 703 to 851 s each on 4 vCPUs (AMD EPYC).", "a search for single sites' forms with the learned potential PET-OMat-S 1.0, which only proposes structures, 2 runs (161 atoms): 468 to 599 s each on 4 vCPUs (AMD EPYC).", "a r²SCAN relaxation in VASP, 2 runs (161 atoms): 1,862 to 2,012 s each on 32 vCPUs (AMD EPYC).", "a search for the guest's forms at a vacancy with the learned potential PET-MAD-S 1.6, which only proposes structures, 4 runs (162 atoms): 257 to 474 s each on 8 vCPUs (AMD EPYC, Intel Xeon).", "a search for the guest's forms at a vacancy with the learned potential PET-OMAD-S 1.0, which only proposes structures, 2 runs (162 atoms): 160 to 203 s each on 8 vCPUs (AMD EPYC)."]}